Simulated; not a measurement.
{"material": "Pm-3m ScAl₃(110) on Pnma YScO₃(001)", "family": "metals on semiconductors and insulators", "design": {"substrate": "YScO3", "film": "ScAl3", "fit": 1}, "method": "One abrupt interface between two stoichiometric slabs in vacuum, at 0 K, with the film strained to the substrate. Indices are on the axes of each space group's standard setting. Each crystal was relaxed beforehand in r²SCAN+rVV10 in VASP. The learned potential PET-MAD ranked its faces and endings, and with D3 chose the arrangement, and but for magnetic metals and some other magnets set the film's thinning and inner displacements and each slab's far face, which DFT holds as they are. r²SCAN+rVV10 in our DFT code (PAW, 480 eV, dipole correction) relaxed up to 6 Å on each side of the interface, and the same atoms of each slab alone, for up to three pairs of endings. The values are those of the pair with the highest work of separation less the cost of its two cuts, which is the potential's less what the bare slabs gain in DFT. Band edges are those of the unstrained bulk crystals in HSE06, plus any spin–orbit shift from r²SCAN in VASP, lined up by the atoms' potentials in each slab's middle, and followed to the interface along any field there.", "check_against_measurements": {"summary": "The barriers were compared with published measurements on 249 pairs, whatever face was measured and with a pair's two barriers related by its measured gap, and were 0.45 eV off for electrons and 0.53 for holes (root mean square), with the largest misses on wide gaps. Their differences between two substrates under one metal beat predicting none, though for electrons only narrowly without the gaps of over 5 eV, but those between two metals on one substrate didn't: they were 0.44 eV off against 0.38, though 70% of those measured at 0.2 eV or more had the right sign. The works were compared with those of 62 pairs, mostly from liquid drops on ceramics or glass and then raised by 28% (the median by which the solid metals' calculated surface energies exceed their liquids' measured surface tensions), and were 0.76 J/m² too high on average, most of all on nitrides, SiC and diamond, and their differences were worse than predicting none (1.04 against 0.54 J/m²). The dipole is unchecked. Where two metals' barriers were calculated to differ by 0.65 eV or more, the measured difference was typically a third of that, so a ranking of metals is the calculation's, and may not hold in real contacts. The 25 electron barriers that were calculated at 0.6 eV or less, with 1.5 eV or more for holes, were 0.5 eV too low on average. About a fifth of the library was added after this comparison: most of its magnets, ordered alloys and semimetals, every crystal of over 24 atoms, and those with Pr, Nd or a noble gas. Eleven electron barriers with those metals, seven of them Cr's, were then 0.77 eV off, or 0.43 without Cr on BN, which was 2.2 eV too low. Three more were stopped unfinished.", "properties": {"electron barrier": {"bar": "missed, with an error in a change of substrate of 0.63 eV, against a bar of 0.40 and 1.31 for predicting no change", "least_change_taken_as_resolved": "0.65 eV"}, "hole barrier": {"bar": "missed, with an error in a change of substrate of 0.80 eV, against a bar of 0.40 and 1.71 for predicting no change", "least_change_taken_as_resolved": "0.8 eV"}}, "failed": {"a barrier's change between two metals on one substrate": "an error of 0.44 eV, against a bar of 0.40 and 0.38 for predicting no change", "work of separation": "an error in a change of 1.04 J/m², against a bar of 0.45 and 0.54 for predicting no change"}}, "known_limit": "Against measurements of liquid metals on crystals with a gap, this method's works of separation did worse than predicting no change. They are those of ideal, clean faces, and can be many times the measured ones, above all on diamond, SiC and nitrides.", "warnings": ["Nothing tests how far the two crystals would react in time, or whether this interface could be grown. Other faces, endings or oxygen contents can give very different values."], "substrate": {"formula": "YScO3", "space_group": "Pnma", "lattice_lengths_A": [5.715, 7.888, 5.417], "face": "(001)", "cells_in_the_ending": 1, "outer_planes_before_relaxing": "O₂, O at 0.3 Å, Y₂Sc₂ at 1.0 Å, O at 1.7 Å", "on_the_relaxed_bare_face": "each element's outermost atom lies at a depth of 0.0 Å for O, 0.7 Å for Y and 0.8 Å for Sc", "hse06_gap_eV": 6.3, "r2scan_rvv10_gap_without_spin_orbit_coupling_eV": 5.03, "spin_orbit_coupling_included": true, "bare_ionisation_energy_eV": 6.72, "bare_electron_affinity_eV": 0.42}, "film": {"formula": "ScAl3", "space_group": "Pm-3m", "lattice_lengths_A": [4.079, 4.079, 4.079], "face": "(110)", "cells_in_the_ending": 1, "outer_planes_before_relaxing": "ScAl, Al₂ at 1.4 Å, ScAl at 2.9 Å", "on_the_relaxed_bare_face": "each element's outermost atom lies at a depth of 0.0 Å for Sc and 0.0 Å for Al", "note": "The lattice lengths are the unstrained crystal's, and the bare levels the strained film's.", "bare_work_function_eV": 3.48}, "fit": "2 cells of ScAl₃(110) on 1 of YScO₃(001), with [1-10] along [100], in 45.1 Å² and 102 atoms; the film is strained by −0.9% and −3.3% in the plane and +1.5% along its normal", "values": {"electron_barrier_eV": 3.07, "hole_barrier_eV": 3.23, "work_of_separation_J_per_m2": 2.13, "shortest_distance_across_A": 1.96, "interface_dipole_eV": -0.0}, "standard_errors": {}, "definitions": {"electron_barrier_eV": "The substrate's conduction edge less the Fermi level.", "hole_barrier_eV": "The Fermi level less the substrate's valence edge.", "work_of_separation_J_per_m2": "The energy to part the interface into two relaxed slabs, with the film still strained.", "shortest_distance_across_A": "The shortest distance between an atom of the substrate and one of the film.", "interface_dipole_eV": "How far joining raises the film's levels against the substrate's, from where a common vacuum level puts them."}, "search": ["the learned potential PET-MAD, with D3's dispersion, relaxed 32 placings of 2 pairs of endings, and has a work of separation of 2.17 J/m² for this one", "YScO₃ ends, before relaxing and in one cell of its face, in O₂, O at 0.3 Å, Y₂Sc₂ at 1.0 Å, O at 1.7 Å", "ScAl₃ ends, before relaxing and in one cell of its face, in ScAl, Al₂ at 1.4 Å, ScAl at 2.9 Å"], "other_endings": ["in the same DFT with ScAl₃ ending in Al₂, ScAl at 1.4 Å, Al₂ at 2.9 Å, which ranks 0.36 J/m² behind: electron barrier 3.03 eV, hole barrier 3.27 eV, dipole +0.67 eV and work of separation 1.77 J/m², with a bare work function of 4.12 eV for ScAl₃ and Al–O nearest across (its joined cell's furthest atom, of O, moved 0.63 Å)"], "bonding": "shortest distance across 1.96 Å (Sc–O, the film's atom first); contacts within 1.17 times their covalent radii and 0.7 Å of both atoms' shortest: Sc–O 4.4 per nm² at 1.96 Å, Al–Sc 4.4 per nm² at 3.33 Å", "structure": {"cell_A": [[5.715, 0.0, 0.0], [0.0, 7.888, 0.0], [0.0, 0.0, 43.2]], "symbols": "O O O Y Sc Sc Y O O O O O O Y Sc Sc Y O O O O O O Y Sc Sc Y O O O O O O Y Sc Sc Y O O O O O O Y Sc Sc Y O O O O O O Y Sc Sc Y O O O O O O Y Sc Sc Y O O O Al Al Sc Al Al Al Sc Al Al Al Sc Al Al Al Sc Al Al Al Sc Al Al Al Sc Al Al Al Sc Al Al Al Sc Al", "substrate_atoms": 70, "positions_from_the_learned_potential_A": [[2.09, 3.76, 6.53], [2.09, 0.18, 6.53], [0.33, 5.92, 6.8], [3.08, 1.97, 7.27], [0.22, 7.85, 7.32], [0.22, 3.98, 7.31], [2.61, 5.92, 7.3], [5.35, 1.97, 7.57], [4.06, 4.49, 8.39], [4.07, 7.34, 8.39], [1.08, 4.36, 9.08], [1.09, 7.46, 9.08], [2.53, 1.97, 9.34], [5.36, 5.91, 9.85], [2.9, 7.87, 10.02], [2.9, 3.96, 10.02], [0.38, 1.97, 10.13], [3.2, 5.92, 10.72], [4.61, 3.38, 11.06], [4.61, 0.57, 11.06], [1.76, 3.41, 11.69], [1.76, 0.53, 11.69], [0.33, 5.92, 12.02], [3.22, 1.97, 12.62], [0.0, 0.0, 12.72], [0.0, 3.94, 12.72], [2.49, 5.92, 12.82], [5.39, 1.97, 13.42], [3.96, 4.48, 13.74], [3.96, 7.36, 13.74], [1.1, 4.48, 14.4], [1.1, 7.36, 14.4], [2.53, 1.97, 14.73], [5.35, 5.92, 15.32], [2.86, 0.0, 15.43], [2.86, 3.94, 15.43], [0.36, 1.97, 15.53], [3.18, 5.92, 16.13], [4.61, 3.41, 16.45], [4.61, 0.53, 16.45], [1.76, 3.41, 17.11], [1.76, 0.53, 17.11], [0.33, 5.92, 17.43], [3.22, 1.97, 18.03], [0.0, 0.0, 18.14], [0.0, 3.94, 18.14], [2.49, 5.92, 18.24], [5.39, 1.97, 18.84], [3.96, 4.48, 19.16], [3.96, 7.36, 19.16], [1.11, 4.48, 19.82], [1.1, 7.35, 19.83], [2.53, 1.97, 20.17], [5.37, 5.91, 20.77], [2.86, 7.88, 20.82], [2.86, 3.95, 20.82], [0.36, 1.97, 20.93], [3.2, 5.92, 21.54], [4.64, 3.46, 21.82], [4.63, 0.49, 21.83], [1.75, 3.43, 22.53], [1.75, 0.51, 22.53], [0.37, 5.92, 22.97], [3.22, 1.97, 23.41], [5.7, 0.05, 23.54], [5.7, 3.89, 23.54], [2.58, 5.91, 23.62], [5.36, 1.97, 24.05], [3.82, 4.24, 24.39], [3.81, 7.59, 24.39], [5.28, 5.91, 36.67], [2.56, 5.91, 36.67], [1.06, 3.94, 35.19], [3.92, 3.94, 35.39], [2.51, 5.91, 33.8], [5.33, 5.91, 33.8], [3.92, 3.94, 32.31], [1.06, 3.94, 32.31], [5.34, 5.91, 30.83], [2.51, 5.91, 30.83], [1.07, 3.92, 29.44], [3.92, 3.93, 29.37], [2.51, 5.91, 27.93], [5.35, 5.91, 27.97], [3.94, 3.98, 26.34], [1.08, 4.03, 26.52], [5.28, 1.97, 36.67], [2.56, 1.97, 36.67], [1.06, 7.88, 35.19], [3.92, 7.88, 35.39], [2.51, 1.97, 33.8], [5.33, 1.97, 33.8], [3.92, 7.88, 32.31], [1.06, 7.88, 32.31], [5.34, 1.97, 30.84], [2.51, 1.97, 30.84], [1.07, 0.02, 29.44], [3.92, 0.01, 29.37], [2.48, 1.97, 27.81], [5.36, 1.97, 27.9], [3.94, 7.84, 26.34], [1.08, 7.8, 26.52]], "relaxed_positions_A": [[2.09, 3.76, 6.53], [2.09, 0.18, 6.53], [0.33, 5.92, 6.8], [3.08, 1.97, 7.27], [0.22, 7.85, 7.32], [0.22, 3.98, 7.31], [2.61, 5.92, 7.3], [5.35, 1.97, 7.57], [4.06, 4.49, 8.39], [4.07, 7.34, 8.39], [1.08, 4.36, 9.08], [1.09, 7.46, 9.08], [2.53, 1.97, 9.34], [5.36, 5.91, 9.85], [2.9, 7.87, 10.02], [2.9, 3.96, 10.02], [0.38, 1.97, 10.13], [3.2, 5.92, 10.72], [4.61, 3.38, 11.06], [4.61, 0.57, 11.06], [1.76, 3.41, 11.69], [1.76, 0.53, 11.69], [0.33, 5.92, 12.02], [3.22, 1.97, 12.62], [0.0, 0.0, 12.72], [0.0, 3.94, 12.72], [2.49, 5.92, 12.82], [5.39, 1.97, 13.42], [3.96, 4.48, 13.74], [3.96, 7.36, 13.74], [1.1, 4.48, 14.4], [1.1, 7.36, 14.4], [2.53, 1.97, 14.73], [5.35, 5.92, 15.32], [2.86, 0.0, 15.43], [2.86, 3.94, 15.43], [0.36, 1.97, 15.53], [3.18, 5.92, 16.13], [4.61, 3.41, 16.45], [4.61, 0.53, 16.45], [1.76, 3.41, 17.11], [1.76, 0.53, 17.11], [0.33, 5.92, 17.43], [3.22, 1.97, 18.03], [0.0, 0.0, 18.14], [0.0, 3.94, 18.14], [2.49, 5.92, 18.24], [5.39, 1.97, 18.84], [3.96, 4.48, 19.16], [3.96, 7.36, 19.16], [1.16, 4.49, 19.79], [1.16, 7.34, 19.79], [2.55, 1.97, 20.2], [5.36, 5.92, 20.74], [2.87, 7.89, 20.84], [2.87, 3.94, 20.84], [0.36, 1.97, 20.96], [3.15, 5.92, 21.58], [4.79, 3.7, 21.62], [4.79, 0.24, 21.62], [1.76, 3.43, 22.61], [1.76, 0.52, 22.61], [0.34, 5.92, 23.01], [2.91, 1.97, 23.85], [5.58, 0.03, 23.43], [5.58, 3.92, 23.43], [2.51, 5.92, 23.61], [5.11, 1.97, 23.69], [3.78, 4.25, 24.44], [3.78, 7.58, 24.44], [5.32, 5.92, 36.68], [2.59, 5.92, 36.69], [1.1, 3.94, 35.21], [3.95, 3.94, 35.41], [2.55, 5.91, 33.82], [5.36, 5.91, 33.82], [3.95, 3.94, 32.33], [1.1, 3.94, 32.33], [5.37, 5.91, 30.84], [2.54, 5.91, 30.84], [1.1, 3.92, 29.44], [3.96, 3.92, 29.4], [2.5, 5.91, 27.97], [5.39, 5.91, 28.0], [3.95, 4.06, 26.39], [1.08, 3.99, 26.53], [5.32, 1.97, 36.68], [2.59, 1.97, 36.69], [1.1, 7.89, 35.21], [3.95, 7.89, 35.41], [2.55, 1.97, 33.82], [5.36, 1.97, 33.82], [3.95, 7.89, 32.33], [1.1, 7.89, 32.33], [5.37, 1.97, 30.84], [2.54, 1.97, 30.86], [1.1, 0.02, 29.44], [3.96, 0.02, 29.4], [2.53, 1.97, 27.82], [5.37, 1.97, 27.87], [3.95, 7.77, 26.39], [1.08, 7.84, 26.53]], "largest_force_eV_per_A": 0.071}, "run_times": ["structure search with the learned potential PET-MAD and D3 (102 atoms): 233 s on 16 vCPUs (AMD EPYC).", "r²SCAN+rVV10 potentials and edges of a bulk crystal in our DFT code (20 atoms): 13 s on 16 vCPUs (AMD EPYC).", "HSE06 band edges of a bulk crystal in our DFT code (20 atoms): 14 s on 60 vCPUs (AMD EPYC).", "r²SCAN+rVV10 relaxation of a slab in our DFT code, 5 runs (32 to 102 atoms): 34 to 349 s each on 16 vCPUs (Intel Xeon).", "r²SCAN+rVV10 single point of a slab in our DFT code, 5 runs (32 to 102 atoms): 24 to 159 s each on 16 vCPUs (Intel Xeon)."]}